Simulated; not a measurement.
{"formula": "Ag3Mg2SbO6", "space_group": "P3_112", "property": "effective masses", "method": {"name": "r²SCAN without spin–orbit coupling or phonons, as the bare bands' conductivity masses, averaged over each edge's carriers at 300 K", "program": "The DFT code and BoltzTraP2 26.3.1", "known_error": "In our tests against HSE06 with spin–orbit coupling, r²SCAN's mean masses were 8% off for the electrons of 12 semiconductors and 13% off for the holes of nine, which were mostly too light."}, "notes": ["A carrier's mass is the harmonic mean over directions.", "The distance to the next band is the least at one k-point, among the states within 0.1 eV of the edge.", "The remaining notes are on the crystal's structure and ground state.", "r²SCAN puts Cu's and Ag's filled d levels too high, so such a compound's gap is typically 0.8 to 1.5 eV too narrow, and can close."], "structure": {"cell": {"a": 5.356, "c": 18.71}, "sites": [["Ag", "3a", 0.107, 0.893, "1/3"], ["Ag", "3a", 0.4441, 0.5559, "1/3"], ["Ag", "3a", 0.7813, 0.2187, "1/3"], ["Mg", "3b", 0.4451, 0.5549, "5/6"], ["Mg", "3b", 0.7784, 0.2216, "5/6"], ["Sb", "3b", 0.1118, 0.8882, "5/6"], ["O", "6c", 0.0957, 0.2079, 0.5549], ["O", "6c", 0.1118, 0.5424, 0.1117], ["O", "6c", 0.4314, 0.2074, 0.8883]], "relaxed_in": "r²SCAN", "starting_structure": "a guess, made by putting other elements into another crystal's structure, and relaxing or resizing it with learned potentials"}, "values": {"electron_mass_mₑ": 0.45, "electron_masses_by_direction_mₑ": {"in the ab plane": 0.63, "along c": 0.29}, "electron_density_of_states_mass_mₑ": 0.48, "effective_density_of_conduction_states_at_300_K_per_cm3": 8.2e+18, "conduction_bottom_at": "Γ", "distance_to_the_next_conduction_band_eV": 0.62, "hole_mass_mₑ": 1.9, "hole_masses_by_direction_mₑ": {"in the ab plane": 1.9, "along c": 1.8}, "hole_density_of_states_mass_mₑ": 11, "effective_density_of_valence_states_at_300_K_per_cm3": 9.6e+20, "valence_top_at": "M", "distance_to_the_next_valence_band_eV": 0.0}, "ground_state": {"method": "r²SCAN", "program": "dft", "energy_above_hull_meV_per_atom": 0, "magnetic_order": "none"}, "notes_on_the_results": {"notes": ["The valence band comes within 0.02 eV of its top at Γ too."]}, "run_times": {"this_property": ["r²SCAN single point with band energies, 6 runs (36 atoms, 48 k-points): from 23 s (bands at 20 k-points) to 3.2 min (bands at 257 k-points) on 16 vCPUs (AMD EPYC), summing to 12 min.", "r²SCAN single point with band energies (36 atoms, 48 k-points, bands at 1 k-point): 40 s on 4 vCPUs (AMD EPYC).", "BoltzTraP2, band interpolation and Boltzmann transport (36 atoms, 8 bands, 635 irreducible k-points): 16 s on 4 vCPUs (Intel Xeon).", "Together these used 3.3 vCPU-hours."]}}